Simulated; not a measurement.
{"material": "I4/mmm NbGa₃(101) on P6₃mc ZnS(10-10) [4H polytype]", "family": "metals on semiconductors and insulators", "design": {"substrate": "ZnS P6_3mc", "film": "NbGa3", "fit": 1}, "method": "One abrupt interface between two stoichiometric slabs in vacuum, at 0 K, with the film strained to the substrate. Indices are on the axes of each space group's standard setting. Each crystal was relaxed beforehand in r²SCAN+rVV10 in VASP. The learned potential PET-MAD ranked its faces and endings, and with D3 chose the arrangement, and but for magnetic metals and some other magnets set the film's thinning and inner displacements and each slab's far face, which DFT holds as they are. r²SCAN+rVV10 in our DFT code (PAW, 480 eV, dipole correction) relaxed up to 6 Å on each side of the interface, and the same atoms of each slab alone, for up to three pairs of endings. The values are those of the pair with the highest work of separation less the cost of its two cuts, which is the potential's less what the bare slabs gain in DFT. Band edges are those of the unstrained bulk crystals in HSE06, plus any spin–orbit shift from r²SCAN in VASP, lined up by the atoms' potentials in each slab's middle, and followed to the interface along any field there.", "check_against_measurements": {"summary": "The barriers were compared with published measurements on 249 pairs, whatever face was measured and with a pair's two barriers related by its measured gap, and were 0.45 eV off for electrons and 0.53 for holes (root mean square), with the largest misses on wide gaps. Their differences between two substrates under one metal beat predicting none, though for electrons only narrowly without the gaps of over 5 eV, but those between two metals on one substrate didn't: they were 0.44 eV off against 0.38, though 70% of those measured at 0.2 eV or more had the right sign. The works were compared with those of 62 pairs, mostly from liquid drops on ceramics or glass and then raised by 28% (the median by which the solid metals' calculated surface energies exceed their liquids' measured surface tensions), and were 0.76 J/m² too high on average, most of all on nitrides, SiC and diamond, and their differences were worse than predicting none (1.04 against 0.54 J/m²). The dipole is unchecked. Where two metals' barriers were calculated to differ by 0.65 eV or more, the measured difference was typically a third of that, so a ranking of metals is the calculation's, and may not hold in real contacts. The 25 electron barriers that were calculated at 0.6 eV or less, with 1.5 eV or more for holes, were 0.5 eV too low on average. About a fifth of the library was added after this comparison: most of its magnets, ordered alloys and semimetals, every crystal of over 24 atoms, and those with Pr, Nd or a noble gas. Eleven electron barriers with those metals, seven of them Cr's, were then 0.77 eV off, or 0.43 without Cr on BN, which was 2.2 eV too low. Three more were stopped unfinished.", "properties": {"electron barrier": {"bar": "missed, with an error in a change of substrate of 0.63 eV, against a bar of 0.40 and 1.31 for predicting no change", "least_change_taken_as_resolved": "0.65 eV"}, "hole barrier": {"bar": "missed, with an error in a change of substrate of 0.80 eV, against a bar of 0.40 and 1.71 for predicting no change", "least_change_taken_as_resolved": "0.8 eV"}}, "failed": {"a barrier's change between two metals on one substrate": "an error of 0.44 eV, against a bar of 0.40 and 0.38 for predicting no change", "work of separation": "an error in a change of 1.04 J/m², against a bar of 0.45 and 0.54 for predicting no change"}}, "known_limit": "Against measurements of liquid metals on crystals with a gap, this method's works of separation did worse than predicting no change. They are those of ideal, clean faces, and can be many times the measured ones, above all on diamond, SiC and nitrides.", "warnings": ["Nothing tests how far the two crystals would react in time, or whether this interface could be grown. Other faces, endings or oxygen contents can give very different values."], "substrate": {"formula": "ZnS", "space_group": "P6_3mc", "lattice_lengths_A": [3.796, 3.796, 12.425], "face": "(10-10)", "cells_in_the_ending": 1, "outer_planes_before_relaxing": "ZnS, Zn₂S₂ at 1.1 Å, ZnS at 2.2 Å", "on_the_relaxed_bare_face": "each element's outermost atom lies at a depth of 0.0 Å for S and 0.7 Å for Zn", "hse06_gap_eV": 3.44, "r2scan_rvv10_gap_without_spin_orbit_coupling_eV": 2.73, "spin_orbit_coupling_included": true, "bare_ionisation_energy_eV": 6.83, "bare_electron_affinity_eV": 3.39}, "film": {"formula": "NbGa3", "space_group": "I4/mmm", "lattice_lengths_A": [3.779, 3.779, 8.69], "face": "(101)", "cells_in_the_ending": 1, "outer_planes_before_relaxing": "Ga, Nb at 0.9 Å, Ga at 1.7 Å, Ga at 2.6 Å", "on_the_relaxed_bare_face": "each element's outermost atom lies at a depth of 0.0 Å for Ga and 0.9 Å for Nb", "note": "The lattice lengths are the unstrained crystal's, and the bare levels the strained film's.", "bare_work_function_eV": 4.51}, "fit": "5 cells of NbGa₃(101) on 2 of ZnS(10-10), with [1-3-1] along [1-210], in 94.3 Å² and 176 atoms; the film is strained by +3.8% and +1.5% in the plane and −1.7% along its normal", "values": {"electron_barrier_eV": 1.77, "hole_barrier_eV": 1.67, "work_of_separation_J_per_m2": 1.24, "shortest_distance_across_A": 2.36, "interface_dipole_eV": -0.66}, "standard_errors": {}, "definitions": {"electron_barrier_eV": "The substrate's conduction edge less the Fermi level.", "hole_barrier_eV": "The Fermi level less the substrate's valence edge.", "work_of_separation_J_per_m2": "The energy to part the interface into two relaxed slabs, with the film still strained.", "shortest_distance_across_A": "The shortest distance between an atom of the substrate and one of the film.", "interface_dipole_eV": "How far joining raises the film's levels against the substrate's, from where a common vacuum level puts them."}, "search": ["the learned potential PET-MAD, with D3's dispersion, relaxed 32 placings of 2 pairs of endings, and has a work of separation of 1.37 J/m² for this one", "ZnS ends, before relaxing and in one cell of its face, in ZnS, Zn₂S₂ at 1.1 Å, ZnS at 2.2 Å", "NbGa₃ ends, before relaxing and in one cell of its face, in Ga, Nb at 0.9 Å, Ga at 1.7 Å, Ga at 2.6 Å", "this ZnS is the 4H polytype, with four planes of anions to a repeat"], "other_endings": ["in the same DFT with NbGa₃ ending in Ga, Ga at 0.9 Å, Nb at 1.7 Å, Ga at 2.6 Å, which ranks 0.38 J/m² behind: electron barrier 1.63 eV, hole barrier 1.81 eV, dipole −0.69 eV and work of separation 0.88 J/m², with a bare work function of 4.33 eV for NbGa₃ and Ga–S nearest across (its joined cell's furthest atom, of Ga, moved 0.84 Å)"], "bonding": "shortest distance across 2.36 Å (Ga–S, the film's atom first); contacts within 1.17 times their covalent radii and 0.7 Å of both atoms' shortest: Ga–S 3.2 per nm² at 2.36–2.50 Å, Ga–Zn 5.3 per nm² at 2.51–2.84 Å, Nb–S 3.2 per nm² at 2.63–2.85 Å, Nb–Zn 3.2 per nm² at 2.73–2.87 Å", "structure": {"cell_A": [[7.592, 0.0, 0.0], [0.0, 12.425, 0.0], [0.0, 0.0, 46.08]], "symbols": "Zn S Zn Zn S S Zn S Zn S Zn Zn S S Zn S Zn S Zn Zn S S Zn S Zn S Zn Zn S S Zn S Zn S Zn Zn S S Zn S Zn S Zn Zn S S Zn S Zn S Zn Zn S S Zn S Zn S Zn Zn S S Zn S Zn S Zn Zn S S Zn S Zn S Zn Zn S S Zn S Zn S Zn Zn S S Zn S Zn S Zn Zn S S Zn S Ga Ga Nb Ga Ga Ga Nb Ga Ga Ga Nb Ga Ga Ga Nb Ga Ga Ga Nb Ga Ga Ga Nb Ga Ga Ga Nb Ga Ga Ga Nb Ga Ga Ga Nb Ga Ga Ga Nb Ga Ga Ga Nb Ga Ga Ga Nb Ga Ga Ga Nb Ga Ga Ga Nb Ga Ga Ga Nb Ga Ga Ga Nb Ga Ga Ga Nb Ga Ga Ga Nb Ga Ga Ga Nb Ga Ga Ga Nb Ga", "substrate_atoms": 96, "positions_from_the_learned_potential_A": [[7.59, 2.66, 7.39], [7.59, 0.62, 6.71], [1.89, 12.23, 7.77], [1.89, 6.01, 8.52], [1.9, 9.95, 7.84], [1.9, 3.84, 7.94], [3.79, 9.54, 8.98], [3.79, 7.03, 9.09], [1.9, 2.98, 10.22], [1.9, 0.69, 10.09], [7.59, 12.41, 11.24], [0.0, 6.2, 11.3], [7.59, 10.08, 11.26], [7.59, 3.87, 11.23], [1.9, 9.32, 12.34], [1.9, 6.99, 12.34], [0.0, 3.11, 13.44], [0.0, 0.78, 13.44], [1.9, 12.42, 14.54], [1.9, 6.21, 14.54], [1.9, 10.1, 14.54], [1.9, 3.89, 14.54], [3.8, 9.32, 15.63], [3.8, 6.99, 15.63], [1.9, 3.11, 16.73], [1.9, 0.78, 16.73], [0.0, 12.42, 17.82], [0.0, 6.21, 17.82], [0.0, 10.1, 17.82], [0.0, 3.89, 17.82], [1.9, 9.32, 18.92], [1.9, 6.99, 18.92], [0.0, 3.11, 20.01], [0.0, 0.78, 20.01], [1.9, 0.04, 21.13], [1.87, 6.16, 21.08], [1.86, 10.13, 21.07], [1.89, 3.86, 21.17], [3.77, 9.31, 22.03], [3.79, 7.0, 22.08], [1.94, 3.1, 23.41], [1.89, 0.79, 23.33], [7.52, 0.1, 24.42], [7.55, 6.11, 24.35], [7.52, 10.19, 24.27], [0.12, 3.83, 24.75], [1.86, 9.59, 25.34], [1.86, 7.17, 25.27], [3.8, 2.66, 7.39], [3.79, 0.62, 6.71], [5.69, 12.23, 7.77], [5.69, 6.01, 8.52], [5.69, 9.95, 7.84], [5.69, 3.84, 7.94], [7.59, 9.54, 8.98], [7.59, 7.03, 9.09], [5.69, 2.98, 10.22], [5.69, 0.69, 10.09], [3.79, 12.41, 11.24], [3.8, 6.2, 11.3], [3.8, 10.08, 11.26], [3.8, 3.87, 11.23], [5.69, 9.32, 12.34], [5.69, 6.99, 12.34], [3.8, 3.11, 13.44], [3.8, 0.78, 13.44], [5.69, 12.42, 14.54], [5.69, 6.21, 14.54], [5.69, 10.1, 14.54], [5.69, 3.89, 14.54], [7.59, 9.32, 15.63], [7.59, 6.99, 15.63], [5.69, 3.11, 16.73], [5.69, 0.78, 16.73], [3.8, 12.42, 17.82], [3.8, 6.21, 17.82], [3.8, 10.1, 17.82], [3.8, 3.89, 17.82], [5.69, 9.32, 18.92], [5.69, 6.99, 18.92], [3.8, 3.11, 20.01], [3.8, 0.78, 20.01], [5.69, 0.07, 21.2], [5.71, 6.16, 21.08], [5.7, 10.14, 21.07], [5.72, 3.86, 21.17], [7.57, 9.29, 22.11], [7.58, 6.96, 22.19], [5.82, 3.14, 23.41], [5.61, 0.83, 23.42], [3.7, 0.27, 24.9], [3.73, 6.19, 24.21], [3.75, 10.23, 24.14], [3.88, 3.91, 24.44], [5.58, 9.4, 25.3], [5.61, 6.91, 25.39], [7.42, 2.58, 39.37], [0.3, 0.06, 38.78], [5.22, 12.31, 37.82], [6.95, 2.01, 36.87], [7.19, 11.62, 36.11], [1.37, 1.37, 35.25], [6.16, 1.04, 34.38], [0.33, 3.2, 33.52], [0.57, 0.39, 32.68], [5.37, 0.06, 31.83], [7.13, 2.2, 31.02], [7.31, 11.91, 30.03], [1.37, 1.5, 29.16], [6.3, 1.1, 27.61], [3.51, 0.82, 27.64], [1.06, 0.85, 26.53], [2.86, 0.09, 39.37], [3.34, 10.0, 38.78], [0.66, 9.82, 37.82], [2.39, 11.95, 36.87], [2.63, 9.14, 36.11], [4.41, 11.31, 35.25], [1.6, 10.98, 34.38], [3.37, 0.71, 33.52], [3.6, 10.33, 32.68], [0.8, 10.05, 31.86], [2.55, 12.17, 31.01], [2.81, 9.42, 30.11], [4.61, 11.54, 29.34], [1.63, 11.18, 28.14], [6.5, 10.73, 27.63], [3.8, 10.56, 26.88], [1.34, 7.55, 39.37], [1.82, 5.03, 38.78], [6.73, 4.85, 37.82], [0.88, 6.98, 36.87], [1.11, 4.17, 36.11], [2.89, 6.34, 35.25], [0.09, 6.01, 34.38], [1.85, 8.17, 33.52], [2.08, 5.36, 32.68], [6.88, 5.01, 31.82], [1.03, 7.18, 31.02], [1.25, 4.29, 30.09], [3.04, 6.51, 29.38], [0.2, 6.06, 28.39], [5.02, 5.85, 27.73], [2.32, 5.44, 26.97], [5.9, 10.03, 39.37], [6.38, 7.51, 38.78], [3.7, 7.34, 37.82], [5.43, 9.46, 36.87], [5.67, 6.65, 36.11], [7.45, 8.83, 35.25], [4.64, 8.49, 34.38], [6.4, 10.65, 33.52], [6.64, 7.84, 32.68], [3.84, 7.52, 31.84], [5.58, 9.66, 31.03], [5.87, 6.85, 30.13], [0.12, 9.18, 29.45], [4.67, 8.6, 28.44], [1.96, 8.25, 27.72], [6.84, 8.05, 27.2], [4.38, 5.06, 39.37], [4.86, 2.54, 38.78], [2.18, 2.37, 37.82], [3.91, 4.49, 36.87], [4.15, 1.68, 36.11], [5.93, 3.86, 35.25], [3.12, 3.52, 34.38], [4.88, 5.68, 33.52], [5.12, 2.87, 32.68], [2.36, 2.51, 31.77], [4.07, 4.67, 31.01], [4.4, 1.82, 30.06], [6.06, 3.94, 29.28], [3.22, 3.54, 28.43], [0.37, 3.43, 27.46], [5.02, 3.18, 26.7]], "relaxed_positions_A": [[7.59, 2.66, 7.39], [7.59, 0.62, 6.71], [1.89, 12.23, 7.77], [1.89, 6.01, 8.52], [1.9, 9.95, 7.84], [1.9, 3.84, 7.94], [3.79, 9.54, 8.98], [3.79, 7.03, 9.09], [1.9, 2.98, 10.22], [1.9, 0.69, 10.09], [7.59, 12.41, 11.24], [0.0, 6.2, 11.3], [7.59, 10.08, 11.26], [7.59, 3.87, 11.23], [1.9, 9.32, 12.34], [1.9, 6.99, 12.34], [0.0, 3.11, 13.44], [0.0, 0.78, 13.44], [1.9, 12.42, 14.54], [1.9, 6.21, 14.54], [1.9, 10.1, 14.54], [1.9, 3.89, 14.54], [3.8, 9.32, 15.63], [3.8, 6.99, 15.63], [1.9, 3.11, 16.73], [1.9, 0.78, 16.73], [0.0, 12.42, 17.82], [0.0, 6.21, 17.82], [0.0, 10.1, 17.82], [0.0, 3.89, 17.82], [1.9, 9.32, 18.92], [1.9, 6.99, 18.92], [0.0, 3.11, 20.01], [0.0, 0.78, 20.01], [1.9, 0.05, 21.16], [1.87, 6.15, 21.08], [1.88, 10.13, 21.05], [1.9, 3.85, 21.19], [3.79, 9.3, 22.02], [3.8, 6.99, 22.08], [1.93, 3.08, 23.44], [1.91, 0.78, 23.36], [7.54, 0.01, 24.43], [7.54, 6.09, 24.36], [7.6, 10.1, 24.21], [0.12, 3.83, 24.74], [1.93, 9.56, 25.35], [1.89, 7.09, 25.32], [3.8, 2.66, 7.39], [3.79, 0.62, 6.71], [5.69, 12.23, 7.77], [5.69, 6.01, 8.52], [5.69, 9.95, 7.84], [5.69, 3.84, 7.94], [7.59, 9.54, 8.98], [7.59, 7.03, 9.09], [5.69, 2.98, 10.22], [5.69, 0.69, 10.09], [3.79, 12.41, 11.24], [3.8, 6.2, 11.3], [3.8, 10.08, 11.26], [3.8, 3.87, 11.23], [5.69, 9.32, 12.34], [5.69, 6.99, 12.34], [3.8, 3.11, 13.44], [3.8, 0.78, 13.44], [5.69, 12.42, 14.54], [5.69, 6.21, 14.54], [5.69, 10.1, 14.54], [5.69, 3.89, 14.54], [7.59, 9.32, 15.63], [7.59, 6.99, 15.63], [5.69, 3.11, 16.73], [5.69, 0.78, 16.73], [3.8, 12.42, 17.82], [3.8, 6.21, 17.82], [3.8, 10.1, 17.82], [3.8, 3.89, 17.82], [5.69, 9.32, 18.92], [5.69, 6.99, 18.92], [3.8, 3.11, 20.01], [3.8, 0.78, 20.01], [5.69, 0.06, 21.2], [5.71, 6.15, 21.07], [5.71, 10.14, 21.06], [5.72, 3.85, 21.16], [7.59, 9.26, 22.07], [7.58, 6.94, 22.19], [5.88, 3.1, 23.39], [5.62, 0.8, 23.43], [3.71, 0.34, 24.95], [3.77, 6.19, 24.21], [3.78, 10.24, 24.11], [3.93, 3.9, 24.44], [5.61, 9.53, 25.29], [5.62, 6.92, 25.46], [7.36, 2.67, 39.42], [0.25, 0.15, 38.83], [5.16, 12.39, 37.87], [6.89, 2.09, 36.93], [7.13, 11.71, 36.16], [1.32, 1.46, 35.3], [6.1, 1.13, 34.44], [0.27, 3.29, 33.58], [0.51, 0.48, 32.73], [5.31, 0.16, 31.86], [7.07, 2.32, 31.09], [7.26, 12.0, 30.08], [1.27, 1.54, 29.21], [6.11, 1.16, 27.48], [3.39, 0.87, 27.71], [0.88, 0.71, 26.65], [2.81, 0.18, 39.42], [3.28, 10.09, 38.83], [0.6, 9.91, 37.87], [2.34, 12.03, 36.93], [2.57, 9.22, 36.16], [4.35, 11.4, 35.3], [1.55, 11.07, 34.44], [3.31, 0.8, 33.58], [3.55, 10.42, 32.73], [0.74, 10.15, 31.88], [2.5, 12.26, 31.05], [2.76, 9.49, 30.16], [4.52, 11.59, 29.36], [1.59, 11.18, 28.26], [6.43, 10.8, 27.72], [3.74, 10.67, 26.87], [1.29, 7.64, 39.42], [1.77, 5.12, 38.83], [6.68, 4.94, 37.87], [0.82, 7.06, 36.93], [1.06, 4.25, 36.16], [2.83, 6.43, 35.3], [0.03, 6.1, 34.44], [1.79, 8.26, 33.58], [2.03, 5.45, 32.73], [6.81, 5.09, 31.84], [0.98, 7.26, 31.06], [1.2, 4.39, 30.14], [2.93, 6.53, 29.36], [0.09, 6.13, 28.45], [4.95, 5.9, 27.79], [2.15, 5.47, 27.01], [5.84, 10.12, 39.42], [6.32, 7.6, 38.83], [3.64, 7.42, 37.87], [5.37, 9.55, 36.93], [5.61, 6.74, 36.16], [7.39, 8.92, 35.3], [4.58, 8.58, 34.44], [6.35, 10.74, 33.58], [6.58, 7.93, 32.73], [3.77, 7.6, 31.87], [5.51, 9.74, 31.07], [5.8, 6.94, 30.2], [-0.0, 9.19, 29.48], [4.62, 8.66, 28.44], [1.86, 8.33, 27.79], [6.82, 8.18, 27.14], [4.33, 5.15, 39.42], [4.8, 2.63, 38.83], [2.12, 2.45, 37.87], [3.86, 4.58, 36.93], [4.09, 1.77, 36.16], [5.87, 3.95, 35.3], [3.07, 3.61, 34.44], [4.83, 5.77, 33.58], [5.06, 2.96, 32.73], [2.3, 2.61, 31.8], [4.03, 4.77, 31.04], [4.35, 1.91, 30.09], [5.93, 3.94, 29.27], [3.12, 3.58, 28.4], [0.29, 3.44, 27.56], [4.92, 3.27, 26.65]], "largest_force_eV_per_A": 0.053}, "run_times": ["structure search with the learned potential PET-MAD and D3 (176 atoms): 301 s on 16 vCPUs (AMD EPYC).", "r²SCAN+rVV10 potentials and edges of a bulk crystal in our DFT code (8 atoms): 7 s on 16 vCPUs (AMD EPYC).", "HSE06 band edges of a bulk crystal in our DFT code (8 atoms): 20 s on 16 vCPUs (Intel Xeon).", "r²SCAN+rVV10 relaxation of a slab in our DFT code, 5 runs (80 to 176 atoms): 59 to 619 s each on 16 vCPUs (AMD EPYC, Intel Xeon).", "r²SCAN+rVV10 single point of a slab in our DFT code, 2 runs (176 atoms): 230 to 233 s each on 60 vCPUs (Intel Xeon).", "r²SCAN+rVV10 single point of a slab in our DFT code, 3 runs (80 to 96 atoms): 65 to 154 s each on 16 vCPUs (AMD EPYC, Intel Xeon)."]}